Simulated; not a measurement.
{"reaction": "Rh(EtCp) + N2H4 → Rh(EtCp)(NH2)2", "what": "Oxidative addition in the gas: the metal inserts into the N–NH2 bond of N2H4.", "abbreviations": {"EtCp": "ethylcyclopentadienyl, C7H9"}, "about": "One reaction of two uncharged molecules in the gas. The first is a precursor for atomic layer or chemical vapour deposition, a fragment of one or the product of its earlier exchanges, and the other a co-reactant, etchant, by-product or radical that it may meet. Such reactions run where doses overlap, and are only analogues of those on a surface. The reaction was listed by rule, so the same pair may react faster in another way, and its molecules may never have been made. Each is taken as a monomer, though some, such as BH3 and many of Al's, dimerise. Formulas show which atoms are joined, and no multiple bonds.", "method": {"program": "PySCF 2.15.1, in Gaussian basis sets with density fitting. Elements beyond Kr have scalar-relativistic core potentials, and lighter ones no relativity.", "search": "The learned potential OrbMol-v2 searched each molecule's shapes, conformers and spins. It sought the path from random guesses with the bonds half made, and by drawing the free molecules together, and followed each saddle down on both sides. Isomers of one complex are taken to interconvert freely.", "structures": "The lowest few forms of each molecule and the lowest path's saddles were relaxed in ωB97X-D3(BJ), in def2-TZVP with def2-SVP on C and H. So were that path's intermediates, and the reactants' complex and the deepest one where the potential binds them by over 34 kJ/mol, in one whole spin. That functional also gave the harmonic vibrations (by finite differences), the dipoles, the Mayer bond orders and the Hirshfeld charges, whose free atoms are spherical, spin-restricted Hartree–Fock ones.", "energies": "Single points on those structures in def2-TZVPD, with no counterpoise correction. ωB97M-V is the main method, and each molecule has the spin that is lowest in it. Open shells are unrestricted, and so is a singlet saddle, pair's complex or molecule with a partly filled d shell, where ωB97X-D3(BJ) finds that lower. Those states were tested for stability only in that functional, from which the others start. The d⁰ molecules of Cr, Ru and Os were tested too, unless a doubt says otherwise, but are taken as open shells only where all four functionals prefer that by 8 kJ/mol or more, since exact exchange favours it. Other singlet molecules are restricted and untested. r²SCAN has no exact exchange, and usually puts barriers too low. Spin–orbit coupling is left out, but for the levels of free O, OH and halogen atoms, which are from separate first-order PBE0 runs in our DFT code.", "thermal_terms": "Ideal gases at 1 bar, of rigid rotors with unscaled harmonic vibrations, each in one conformer. The entropy of modes under about 100 cm⁻¹ is damped by Grimme's formula. All the methods share these terms."}, "known_errors": ["Against measurements on small molecules, ωB97M-V missed three of our five marks. Its reaction enthalpies are off by 7 kJ/mol on average (8%) in 27 cases with no transition metal, which passed, and by 20 (24%) in 14 with one, which missed. Its 16 rates of abstraction are off threefold on average, which passed. Its 12 other rates are off twentyfold, and their changes between like cases by 106%, which missed. The worst are its only two of transition metals: Ti(NMe2)4 with NH3 is ten million times too slow, for no known reason, and Fe(CO)4 with H2, which changes spin, 20,000 times too fast. Its 20 activation energies are off by 7 kJ/mol (42%), which missed. In that order CCSD(T), which lacks that Ti case, is off by 6%, 16%, elevenfold, eightfold and 21%. Four more cases have no calculated rate. Nearly all the rates are of silanes and germanes, and none is of Mo, W, Ru, Rh or Ir, nor of an exchange between centres, a silylation, an addition to an oxo or a transfer of O.", "In 47 random cases with a rate, most of them small, a separate search from other random starts gave one over ten times higher in 1 (2%), by 300,000 times, and over ten times lower in 2.", "DFT refines only the potential's lowest saddle for a stage, unless that fails. "], "molecules": {"Rh(EtCp)": {"spin": "triplet", "other_spins_over_it_kJ_mol": {"singlet, as one determinant that mixes spins (⟨S²⟩ is 1.00 in ωB97M-V), so the pure spin's gap can be twice this": {"ωB97M-V": 26.9, "PW6B95-D3(BJ)": 24.5, "PBE0-D3(BJ)": 25.5, "r²SCAN-D4": 23.7}}, "charges_e": ["Rh +0.23"], "dipole_D": 1.5, "symmetry_number": 1}, "N2H4": {"spin": "singlet", "reacting_bonds": ["N–N 1.42 Å, order 1.08"], "charges_e": ["N -0.23"], "dipole_D": 2.04, "symmetry_number": 2}, "Rh(EtCp)(NH2)2": {"spin": "singlet", "reacting_bonds": ["Rh–N 1.91 Å, order 0.90", "Rh–N 1.97 Å, order 0.83"], "charges_e": ["Rh +0.43"], "dipole_D": 3.01, "symmetry_number": 1}}, "the_parted_bond_in_the_product": "N–N 2.65 Å, order 0.04", "reaction_enthalpy_at_298_K_kJ_mol": {"ωB97M-V": -237.1, "PW6B95-D3(BJ)": -249.7, "PBE0-D3(BJ)": -255.7, "r²SCAN-D4": -319.2, "range": "82.1 kJ/mol, 31% of their mean size", "signs": "agree"}, "of_which_zero_point_kJ_mol": -0.3, "reaction_entropy_at_298_K_J_mol_K": -181.5, "ωB97M-V_reaction_free_energy_at_1_bar_kJ_mol": {"100 °C": -169.1, "200 °C": -150.9, "300 °C": -133.1, "400 °C": -115.6}, "doubts": ["A single product has to lose its energy in collisions, so at a reactor's low pressure the rate can be far lower, or the product may fall apart in another way.", "Some of these results are doubtful; see the notes after them."], "notes_on_the_results": {"doubts": ["The rate is the triplet path's, which the products in their lowest spins can reach only by a change of spin. That crossing wasn't calculated, and can make it far slower, unless they can first form in that spin at little cost."]}, "run_times": ["search over shapes, conformers and spins, with the learned potential OrbMol-v2, 3 runs (6 to 23 atoms): 16 to 250 s each on 4 vCPUs (AMD EPYC).", "ωB97X-D3(BJ) relaxations and vibrations, and single points in four functionals, in PySCF (17 atoms): 2,721 s on 16 vCPUs (AMD EPYC).", "ωB97X-D3(BJ) relaxations and vibrations, and single points in four functionals, in PySCF (6 atoms): 35 s on 4 vCPUs (AMD EPYC).", "ωB97X-D3(BJ) relaxations and vibrations, and single points in four functionals, in PySCF (23 atoms): 6,022 s on 8 vCPUs (AMD EPYC).", "search for a reaction's path, with the learned potential OrbMol-v2, 4 runs (23 atoms): 823 to 1,197 s each on 16 vCPUs (AMD EPYC).", "ωB97X-D3(BJ) single points along a path, in PySCF (23 atoms): 1,771 s on 8 vCPUs (Intel Xeon).", "ωB97X-D3(BJ) saddle search and vibrations, and single points in four functionals, in PySCF, 2 runs (23 atoms): 4,012 to 10,260 s each on 8 vCPUs (AMD EPYC, Intel Xeon).", "ωB97X-D3(BJ) relaxation of a complex, its vibrations, and single points in four functionals, in PySCF (23 atoms): 3,205 s on 8 vCPUs (AMD EPYC)."]}